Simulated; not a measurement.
{"formula": "SrSb6S8I4", "space_group": "P-1", "property": "Bader charges", "method": {"name": "r²SCAN+rVV10, with Bader's analysis of the density", "program": "our DFT code", "known_error": "In our tests on over 100 crystals, our DFT code's and VASP's mean charges of an element differed by 0.01 e in the median, and by about 0.3 e at most, in perchlorates, where our DFT code's match a calculation with all the electrons."}, "notes": ["Sites are numbered by element in the order of the structure's list, and are given only where an element's atoms differ by 0.05 e or more.", "A Bader charge is not an oxidation state: in a salt it's usually smaller, and in an alloy it also counts how the atoms share the space.", "Our own script averages the atoms' charges, and gives any maximum of the density on a bond between two like atoms of a non-metal or metalloid to those atoms.", "The values leave out spin–orbit coupling.", "The remaining notes are on the crystal's structure and ground state.", "The gap in r²SCAN+rVV10 is typically 20 to 30% too narrow, by our tests.", "With spin–orbit coupling a gap in r²SCAN+rVV10 is usually too narrow, so it needn't be nearer the real one than the gap without."], "structure": {"cell": {"a": 7.194, "b": 9.148, "c": 9.273, "alpha": 90.13, "beta": 108.41, "gamma": 94.76}, "sites": [["Sr", "1a", 0, 0, 0], ["Sb", "2i", 0.1973, 0.3115, 0.7403], ["Sb", "2i", 0.2525, 0.9153, 0.4469], ["Sb", "2i", 0.2588, 0.6295, 0.1606], ["S", "2i", 0.0877, 0.327, 0.9761], ["S", "2i", 0.0943, 0.0426, 0.7074], ["S", "2i", 0.1324, 0.6365, 0.4205], ["S", "2i", 0.3669, 0.8976, 0.2181], ["I", "2i", 0.3065, 0.2587, 0.4059], ["I", "2i", 0.3569, 0.6929, 0.8808]], "relaxed_in": "r²SCAN+rVV10", "starting_structure": "a guess, made by putting other elements into another crystal's structure, and relaxing or resizing it with learned potentials"}, "values": {"mean_charges_e": {"Sr": 1.59, "Sb": 1.22, "S": -0.89, "I": -0.46}, "charges_of_unlike_sites_e": {"S1": -0.91, "S2": -0.9, "S3": -0.81, "S4": -0.92}, "mean_basin_volumes_Å3": {"Sr": 20.0, "Sb": 23.5, "S": 28.6, "I": 46.6}}, "ground_state": {"method": "r²SCAN+rVV10", "program": "our DFT code", "energy_above_hull_meV_per_atom": 4, "magnetic_order": "none"}, "run_times": {"this_property": ["Our DFT code, r²SCAN+rVV10 single point with Bader charges (19 atoms, 72 k-points): 38 s on 16 vCPUs (Intel Xeon)."]}}